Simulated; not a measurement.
{"property": "segregation of a dopant, solute or vacancy to a planar fault", "host": "InAs", "host_structure": "zinc-blende", "fault": "antiphase boundary on (1 1 0)", "guest": "Si on a site of As, at a charge of −1", "series": ["Guests on sites of As at the antiphase boundary on (1 1 0) in zinc-blende InAs"], "definition": "A segregation energy is that of the cell with the guest at a site, less that with it at the reference, 7.6 Å from the fault's middle. A negative one means that the fault binds the guest. The two elements change places across the boundary, so that as built like atoms bond, as many of each. As the clean fault relaxed, its two sides moved 0.6 Å sideways from the ideal structure's. The cell has a uniform background of opposite charge, and no free carriers. The record is for this charge alone, which needn't be the stable one.", "method": "r²SCAN, with plane waves and PAW, in a fixed periodic cell of 128 sites, in which the faults lie 17 Å apart and the guest 10.6 Å from its images. The learned potential PET-MAD, which knows no charge, relaxed 16 starts, with the guest or its neighbours pushed off each site. r²SCAN relaxed every atom, from each ideal site, shaken and without symmetry. The plane waves faded out smoothly about a cutoff of 390 eV, with Gaussian smearing of 0.01 eV, and energies are taken to zero width. The k-mesh was 2×2×1, shifted off Γ. The DFT code's search for lower electronic states ran on each final structure, and included magnetic ones. HSE06 and PBEsol repeated the main sites as single points on r²SCAN's structures, at 300 and 300 eV. The structures were scaled by 0.996 for PBEsol, which brings the pure host to that functional's own volume. There is no spin–orbit coupling, and no vibration or temperature. Neighbours are listed out to 3.23 Å, or to 1.22 times the nearest one's distance if that is more.", "known_errors": "No segregation energy has been checked against a measurement. Wider or longer cells moved ten guests' energies by 0.003 eV (3%) on average, and at most by 0.019. A search with about three times the starts, and harder shakes, changed one of 32 cases drawn at random by over 0.01 eV: an interstitial H, by 0.08. None of those guests had a lone pair.", "segregation_energy_on_the_site_nearest_the_fault's_middle_eV": {"r2SCAN": -0.462, "HSE06": -0.452, "PBEsol": -0.416}, "agreement": "The methods agree on the sign. They span 0.046, or 10% of their mean size.", "sites": [{"height_ang": -1.09, "segregation_energy_eV": {"r2SCAN": -0.462, "HSE06": -0.452, "PBEsol": -0.416}, "r2SCAN": {"without_the_guest": {"neighbours_ang": "1 As at 2.455, 2 In at 2.674, 1 In at 2.696", "bader_charge_e": -0.57}, "neighbours_ang": "1 As at 2.387, 2 In at 2.577, 1 In at 2.597", "move_off_the_site_ang": 0.07, "bader_charge_e": 0.01, "gap_on_a_mesh_that_misses_the_band_edges_eV": 1.04}}, {"height_ang": -3.3, "segregation_energy_eV": {"r2SCAN": 0.039, "HSE06": 0.04, "PBEsol": 0.031}, "r2SCAN": {"without_the_guest": {"neighbours_ang": "1 In at 2.636, 3 In at 2.642", "bader_charge_e": -0.85}, "neighbours_ang": "2 In at 2.553, 2 In at 2.558", "move_off_the_site_ang": 0.01, "bader_charge_e": -0.44, "gap_on_a_mesh_that_misses_the_band_edges_eV": 1.1}}, {"height_ang": -5.38, "segregation_energy_eV": {"r2SCAN": -0.022}, "r2SCAN": {"without_the_guest": {"neighbours_ang": "2 In at 2.645, 1 In at 2.651, 1 In at 2.658", "bader_charge_e": -0.84}, "neighbours_ang": "2 In at 2.558, 2 In at 2.569", "move_off_the_site_ang": 0.01, "bader_charge_e": -0.43, "gap_on_a_mesh_that_misses_the_band_edges_eV": 1.17}}, {"height_ang": -7.61, "role": "the reference", "stands_at_eV": 0.0, "r2SCAN": {"without_the_guest": {"neighbours_ang": "1 In at 2.640, 3 In at 2.647", "bader_charge_e": -0.84}, "neighbours_ang": "3 In at 2.558, 1 In at 2.561", "move_off_the_site_ang": 0.0, "bader_charge_e": -0.43, "gap_on_a_mesh_that_misses_the_band_edges_eV": 1.24}}], "clean_fault_r2SCAN": {"energy_mJ_per_m2": 436, "expansion_along_the_normal_ang": 0.04, "volume_for_each_site_ang3": 28.57}, "perfect_crystal_r2SCAN": {"space_group": "F-43m (216)", "unstrained_cell_to_which_the_indices_refer": {"a_ang": 6.109, "b_ang": 6.109, "c_ang": 6.109, "alpha": 90.0, "beta": 90.0, "gamma": 90.0}, "bulk_modulus_at_fixed_shape_and_sites_GPa": 57, "unstrained_gap_eV": 0.09}, "structures_r2SCAN": {"about": "The atoms are those nearest the guest, in Å from it, with z along the fault's normal.", "cell_ang": [[8.64, -6.109, 0.0], [8.64, 6.109, 0.0], [0.0, 0.0, 34.639]], "at_a_height_of_-1.09_ang": ["Si 0.000 0.000 0.000", "As -0.001 1.115 2.110", "In -2.075 -1.527 -0.044", "In 2.075 -1.527 -0.044", "In -0.001 1.564 -2.073", "In 2.142 2.684 2.061", "In -2.144 2.684 2.061", "In -0.001 -0.515 4.221", "As 4.315 -0.046 -0.064", "As -4.316 -0.046 -0.064", "As 2.168 -2.974 -2.270", "As -2.169 -2.974 -2.270", "As 0.000 0.092 -4.325", "As -2.142 3.133 -2.289", "As 2.141 3.133 -2.290", "In 2.182 -3.405 1.990", "In -2.183 -3.405 1.990"], "at_the_reference": ["Si 0.000 0.000 0.000", "In -0.003 1.497 2.072", "In -2.090 -1.473 0.071", "In 2.091 -1.473 0.073", "In 0.000 1.483 -2.088", "As -2.147 3.057 -2.098", "As 2.146 3.058 -2.098", "As 2.173 -3.057 -2.075", "As -2.174 -3.058 -2.076", "As -0.002 0.043 4.300", "As -4.316 -0.017 0.002", "As 4.317 -0.017 0.002", "As 0.000 0.015 -4.324", "As 2.145 3.057 2.244", "As 2.171 -3.057 2.224", "As -2.174 -3.055 2.223", "As -2.149 3.058 2.244"]}, "run_times": ["r²SCAN relaxation of the perfect crystal, in the DFT code (2 atoms): 10 s on 8 vCPUs (AMD EPYC).", "a search of a boundary's structures on the learned potential PET-MAD (32 atoms): 30 s on 16 vCPUs (AMD EPYC).", "r²SCAN relaxation of a fault, with single points of it and of the perfect crystal, in the DFT code (32 atoms): 606 s on 16 vCPUs (AMD EPYC 9755).", "a search of a guest's sites and forms on the learned potential PET-MAD (128 atoms): 48 s on 16 vCPUs (Intel Xeon).", "r²SCAN runs of the wide cell without a guest, in the DFT code, 2 runs (128 atoms): 19 to 507 s each on 16 vCPUs (AMD EPYC, Intel Xeon).", "r²SCAN relaxation and single point of a guest at one site, in the DFT code, 4 runs (128 atoms): 254 to 628 s each on 16 vCPUs (AMD EPYC, Intel Xeon).", "HSE06 single points on r²SCAN's structures, in the DFT code (128 atoms): 1,602 s on 32 vCPUs (Intel Xeon).", "PBEsol search for the perfect crystal's volume, in the DFT code (2 atoms): 4 s on 8 vCPUs (AMD EPYC).", "PBEsol single points on r²SCAN's structures, in the DFT code, 3 runs (128 atoms): 116 to 154 s each on 16 vCPUs (AMD EPYC, AMD EPYC 9R45)."]}